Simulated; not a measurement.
{"formula": "Ta10Nb3", "space_group": "P-1", "property": "orbital make-up of the electronic states", "method": {"name": "r²SCAN, with Löwdin's projections of the states", "program": "our DFT code", "known_error": "In our tests on 61 crystals, our DFT code and VASP agreed within 0.05 eV on a centre and 1 point on a share nine times in ten, but another choice of orbitals often changes a share by 10 to 60% of itself, and typically moves a centre by 0.1 eV, or by 0.3 for an early metal's d and 0.7 for a metal's p."}, "notes": ["Our DFT code projects the states on free atoms' orbitals, made orthogonal by Löwdin's method, and our own script averages over energy, so counts and shares are approximate.", "A shell's centre is the mean energy of the middle 80% of its filled states, over all its element's atoms, and its marks are the means around their 10% and 90% points. Its count includes its share of the bonds, so a formally empty shell has one too.", "Energies are from the Fermi level, and states are counted down to −17 eV. A shell may have gaps between its marks, so its centre is a mean and needn't be a level. Weight in a distant band can pull a mark far out, and the centre too.", "Densities of states are of both spins, and are converged to about 5%, except beside narrow peaks and in dips. Those at the Fermi level are averaged over about 0.1 eV, so beside a steep edge they take in its tail.", "The rest of the states lies in shells that aren't named, such as most elements' outer s, or in no orbital, as between the atoms. Most metals' empty p shells aren't projected on, so their neighbours' counts and shares take in part of that weight.", "These states are calculated without spin–orbit coupling, which would split Ta 5d."], "values": {"filled_shells": {"Ta 5d": {"electrons_per_atom": 4.0, "centre_eV": -1.71, "lower_mark_eV": -3.7, "upper_mark_eV": -0.3}, "Nb 4d": {"electrons_per_atom": 4.4, "centre_eV": -1.66, "lower_mark_eV": -3.6, "upper_mark_eV": -0.3}}, "states_at_the_fermi_level_per_eV_per_atom": 1.25, "mean_states_per_eV_per_atom_in_ranges_from_the_fermi_level": {"−1.5 to 0 eV": 1.54, "−0.3 to 0 eV": 1.52, "0 to 0.3 eV": 1.08, "0 to 1.5 eV": 0.61}, "shares_at_the_fermi_level_percent": {"Ta 5d": 66, "Nb 4d": 19, "the rest": 15}, "states_at_the_fermi_level_per_eV_per_atom_of_its_element": {"Ta 5d": 1.07, "Nb 4d": 1.05}}, "structure": {"cell": {"a": 5.472, "b": 5.479, "c": 8.105, "alpha": 104.29, "beta": 89.93, "gamma": 95.26}, "sites": [["Ta", "2i", 0.0754, 0.8465, 0.3083], ["Ta", "2i", 0.1547, 0.6908, 0.6143], ["Ta", "2i", 0.3133, 0.3828, 0.2292], ["Ta", "2i", 0.3852, 0.2294, 0.5359], ["Ta", "2i", 0.4567, 0.0838, 0.8467], ["Nb", "1a", 0, 0, 0], ["Nb", "2i", 0.2254, 0.5443, 0.9232]], "relaxed_in": "r²SCAN", "starting_structure": "a guess, made by putting other elements into another crystal's structure, and relaxing or resizing it with learned potentials"}, "ground_state": {"method": "r²SCAN", "program": "our DFT code", "energy_above_hull_meV_per_atom": 5, "magnetic_order": "none"}, "notes_on_the_results": {"notes": ["Within 1.5 eV of the Fermi level the density of states, per eV and atom and averaged over about 0.1 eV, is highest (2.17) at −1.45 eV. It stays above half of that from −1.68 to +0.13 eV, which reaches beyond those 1.5 eV. Within 1.5 eV of the Fermi level it is lowest (0.30) at the upper end of that range."]}, "run_times": {"this_property": ["Our DFT code, r²SCAN single point with density of states (13 atoms, 245 k-points, 1,404-point k-mesh for the density of states): 87 s on 16 vCPUs (AMD EPYC)."]}}